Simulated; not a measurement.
{"material": "Pm-3m AuZn(100) on P2₁ HfZrO₄(001) [ferroelectric hafnia (100)]", "family": "metals on semiconductors and insulators", "design": {"substrate": "HfZrO4 P2_1", "film": "AuZn", "fit": 1}, "method": "One abrupt interface between two stoichiometric slabs in vacuum, at 0 K, with the film strained to the substrate. Indices are on the axes of each space group's standard setting. Each crystal was relaxed beforehand in r²SCAN+rVV10 in VASP. The learned potential PET-MAD ranked its faces and endings, and with D3 chose the arrangement, and but for magnetic metals and some other magnets set the film's thinning and inner displacements and each slab's far face, which DFT holds as they are. r²SCAN+rVV10 in our DFT code (PAW, 480 eV, dipole correction) relaxed up to 6 Å on each side of the interface, and the same atoms of each slab alone, for up to three pairs of endings. The values are those of the pair with the highest work of separation less the cost of its two cuts, which is the potential's less what the bare slabs gain in DFT. Band edges are those of the unstrained bulk crystals in HSE06, plus any spin–orbit shift from r²SCAN in VASP, lined up by the atoms' potentials in each slab's middle, and followed to the interface along any field there.", "check_against_measurements": {"summary": "The barriers were compared with published measurements on 249 pairs, whatever face was measured and with a pair's two barriers related by its measured gap, and were 0.45 eV off for electrons and 0.53 for holes (root mean square), with the largest misses on wide gaps. Their differences between two substrates under one metal beat predicting none, though for electrons only narrowly without the gaps of over 5 eV, but those between two metals on one substrate didn't: they were 0.44 eV off against 0.38, though 70% of those measured at 0.2 eV or more had the right sign. The works were compared with those of 62 pairs, mostly from liquid drops on ceramics or glass and then raised by 28% (the median by which the solid metals' calculated surface energies exceed their liquids' measured surface tensions), and were 0.76 J/m² too high on average, most of all on nitrides, SiC and diamond, and their differences were worse than predicting none (1.04 against 0.54 J/m²). The dipole is unchecked. Where two metals' barriers were calculated to differ by 0.65 eV or more, the measured difference was typically a third of that, so a ranking of metals is the calculation's, and may not hold in real contacts. The 25 electron barriers that were calculated at 0.6 eV or less, with 1.5 eV or more for holes, were 0.5 eV too low on average. About a fifth of the library was added after this comparison: most of its magnets, ordered alloys and semimetals, every crystal of over 24 atoms, and those with Pr, Nd or a noble gas. Eleven electron barriers with those metals, seven of them Cr's, were then 0.77 eV off, or 0.43 without Cr on BN, which was 2.2 eV too low. Three more were stopped unfinished.", "properties": {"electron barrier": {"bar": "missed, with an error in a change of substrate of 0.63 eV, against a bar of 0.40 and 1.31 for predicting no change", "least_change_taken_as_resolved": "0.65 eV"}, "hole barrier": {"bar": "missed, with an error in a change of substrate of 0.80 eV, against a bar of 0.40 and 1.71 for predicting no change", "least_change_taken_as_resolved": "0.8 eV"}}, "failed": {"a barrier's change between two metals on one substrate": "an error of 0.44 eV, against a bar of 0.40 and 0.38 for predicting no change", "work of separation": "an error in a change of 1.04 J/m², against a bar of 0.45 and 0.54 for predicting no change"}}, "known_limit": "Against measurements of liquid metals on crystals with a gap, this method's works of separation did worse than predicting no change. They are those of ideal, clean faces, and can be many times the measured ones, above all on diamond, SiC and nitrides.", "warnings": ["Under this face, HfZrO₄'s ordered cell has planes with unlike shares of Hf and Zr, where a random alloy's are alike. So its bare levels and the values belong to this ordering and ending, and needn't be the alloy's.", "HfZrO₄ is a small ordered cell, which stands for a crystal whose mixed atoms are usually disordered. Its gap and band edges may differ from a random one's by a few tenths of an eV.", "Nothing tests how far the two crystals would react in time, or whether this interface could be grown. Other faces, endings or oxygen contents can give very different values."], "caution": "Some of these results are doubtful; see the notes after them.", "substrate": {"formula": "HfZrO4", "space_group": "P2_1", "lattice_lengths_A": [5.039, 5.06, 5.247], "face": "(001)", "cells_in_the_ending": 1, "outer_planes_before_relaxing": "O, O at 0.5 Å, Hf at 1.0 Å, Hf at 1.4 Å (the cut goes through a plane of O₂, and leaves it partly filled, with O)", "on_the_relaxed_bare_face": "each element's outermost atom lies at a depth of 0.0 Å for O, 0.9 Å for Hf and 3.5 Å for Zr", "hse06_gap_eV": 5.72, "r2scan_rvv10_gap_without_spin_orbit_coupling_eV": 4.6, "spin_orbit_coupling_included": true, "bare_ionisation_energy_eV": 8.73, "bare_electron_affinity_eV": 3.01}, "film": {"formula": "AuZn", "space_group": "Pm-3m", "lattice_lengths_A": [3.14, 3.14, 3.14], "face": "(100)", "cells_in_the_ending": 1, "outer_planes_before_relaxing": "Zn, Au at 1.6 Å", "on_the_relaxed_bare_face": "each element's outermost atom lies at a depth of 0.0 Å for Zn and 0.6 Å for Au", "note": "The lattice lengths are the unstrained crystal's, and the bare levels the strained film's.", "bare_work_function_eV": 4.39}, "fit": "5 cells of AuZn(100) on 2 of HfZrO₄(001), with [012] along [110], in 51.0 Å² and 136 atoms; the film is strained by +1.9% and +1.5% in the plane and −3.0% along its normal", "values": {"electron_barrier_eV": 0.99, "hole_barrier_eV": 4.73, "work_of_separation_J_per_m2": 1.17, "shortest_distance_across_A": 2.01, "interface_dipole_eV": 0.39}, "standard_errors": {"work_of_separation_J_per_m2": 0.01, "electron_barrier_eV": 0.06, "hole_barrier_eV": 0.06, "interface_dipole_eV": 0.05}, "definitions": {"electron_barrier_eV": "The substrate's conduction edge less the Fermi level.", "hole_barrier_eV": "The Fermi level less the substrate's valence edge.", "work_of_separation_J_per_m2": "The energy to part the interface into two relaxed slabs, with the film still strained.", "shortest_distance_across_A": "The shortest distance between an atom of the substrate and one of the film.", "interface_dipole_eV": "How far joining raises the film's levels against the substrate's, from where a common vacuum level puts them.", "standard_errors": "Rough allowances for tied endings, a field in a slab, charge in r²SCAN's bands or a semimetal's gap on the k-mesh. They aren't statistical, and leave out the method's own error."}, "search": ["the learned potential PET-MAD, with D3's dispersion, relaxed 64 placings of 4 pairs of endings, and has a work of separation of 1.38 J/m² for this one", "HfZrO₄ ends, before relaxing and in one cell of its face, in O, O at 0.5 Å, Hf at 1.0 Å, Hf at 1.4 Å (the cut goes through a plane of O₂, and leaves it partly filled, with O)", "AuZn ends, before relaxing and in one cell of its face, in Zn, Au at 1.6 Å", "HfZrO₄'s indices are on its ordered cell's axes, and its (001) is the (100) face of its parent ferroelectric hafnia"], "other_endings": ["in the same DFT with HfZrO₄ ending in O, O at 0.5 Å, Zr at 1.1 Å, Zr at 1.4 Å (the cut goes through a plane of O₂, and leaves it partly filled, with O), which ranks 0.01 J/m² behind: electron barrier 1.11 eV, hole barrier 4.61 eV, dipole +0.48 eV and work of separation 1.15 J/m², with a bare ionisation energy of 8.52 eV for HfZrO₄ and Zn–O nearest across (its joined cell's furthest atom, of O, moved 0.90 Å; less sure, for a rearranged bare slab)", "in the same DFT with AuZn ending in Au, Zn at 1.6 Å, which ranks 0.53 J/m² behind: electron barrier 1.84 eV, hole barrier 3.88 eV, dipole +0.13 eV and work of separation 0.71 J/m², with a bare work function of 4.98 eV for AuZn and Au–O nearest across (its joined cell's furthest atom, of Au, moved 0.48 Å)", "another pair of endings ties with the first, in this ranking or in the potential's alone, so its values could have come first"], "bonding": "shortest distance across 2.01 Å (Zn–O, the film's atom first); contacts within 1.17 times their covalent radii and 0.7 Å of both atoms' shortest: Zn–O 7.8 per nm² at 2.01–2.04 Å, Zn–Hf 3.9 per nm² at 2.99–3.00 Å", "structure": {"cell_A": [[5.039, 5.06, 0.0], [-5.039, 5.06, 0.0], [0.0, 0.0, 46.08]], "symbols": "O O Zr Zr O O O O Hf Hf O O O O Zr Zr O O O O Hf Hf O O O O Zr Zr O O O O Hf Hf O O O O Zr Zr O O O O Hf Hf O O O O Zr Zr O O O O Hf Hf O O O O Zr Zr O O O O Hf Hf O O O O Zr Zr O O O O Hf Hf O O O O Zr Zr O O O O Hf Hf O O Au Zn Au Zn Au Zn Au Zn Au Zn Au Zn Au Zn Au Zn Au Zn Au Zn Au Zn Au Zn Au Zn Au Zn Au Zn Au Zn Au Zn Au Zn Au Zn Au Zn", "substrate_atoms": 96, "positions_from_the_learned_potential_A": [[-0.03, 1.25, 6.69], [2.55, 3.94, 6.86], [-1.22, 7.59, 7.65], [1.22, 5.11, 7.8], [-2.75, 6.67, 8.5], [-0.08, 8.85, 8.77], [-0.12, 6.33, 9.29], [2.31, 4.19, 9.62], [1.2, 2.53, 10.23], [3.86, 5.08, 10.54], [-2.21, 6.81, 11.12], [0.19, 3.79, 11.53], [0.18, 1.27, 11.84], [2.89, 4.36, 12.33], [-1.18, 7.57, 12.86], [1.18, 5.04, 13.19], [-2.9, 6.89, 13.72], [-0.2, 8.84, 14.27], [-0.21, 6.31, 14.44], [2.17, 4.34, 14.96], [1.16, 2.52, 15.48], [3.87, 5.05, 15.82], [-2.18, 6.87, 16.34], [0.2, 3.78, 16.87], [0.19, 1.25, 17.04], [2.9, 4.36, 17.58], [-1.18, 7.57, 18.11], [1.18, 5.04, 18.44], [-2.9, 6.89, 18.97], [-0.2, 8.84, 19.51], [-0.21, 6.31, 19.68], [2.17, 4.34, 20.21], [1.16, 2.52, 20.73], [3.87, 5.05, 21.06], [-2.18, 6.87, 21.59], [0.18, 3.79, 22.11], [0.2, 1.25, 22.36], [2.82, 4.28, 22.82], [-1.2, 7.6, 23.35], [1.15, 5.04, 23.68], [-2.77, 6.74, 24.31], [-0.17, 8.84, 24.66], [-0.17, 6.37, 25.25], [2.18, 4.18, 25.46], [1.23, 2.51, 25.97], [3.43, 5.55, 26.06], [-2.73, 6.32, 27.09], [-0.02, 3.51, 27.23], [-0.03, 6.31, 6.69], [-2.49, 3.94, 6.86], [-1.22, 2.53, 7.65], [-3.82, 5.11, 7.8], [2.29, 6.67, 8.5], [-0.08, 3.79, 8.77], [-0.12, 1.27, 9.29], [-2.73, 4.19, 9.62], [1.2, 7.59, 10.23], [-1.18, 5.08, 10.54], [2.83, 6.81, 11.12], [0.19, 8.85, 11.53], [0.18, 6.33, 11.84], [-2.15, 4.36, 12.33], [-1.18, 2.51, 12.86], [-3.86, 5.04, 13.19], [2.14, 6.89, 13.72], [-0.2, 3.78, 14.27], [-0.21, 1.25, 14.44], [-2.87, 4.34, 14.96], [1.16, 7.58, 15.48], [-1.17, 5.05, 15.82], [2.86, 6.87, 16.34], [0.2, 8.84, 16.87], [0.19, 6.31, 17.04], [-2.14, 4.36, 17.58], [-1.18, 2.51, 18.11], [-3.86, 5.04, 18.44], [2.14, 6.89, 18.97], [-0.2, 3.78, 19.51], [-0.21, 1.25, 19.68], [-2.87, 4.34, 20.21], [1.16, 7.58, 20.73], [-1.17, 5.05, 21.06], [2.86, 6.87, 21.59], [0.18, 8.85, 22.11], [0.19, 6.33, 22.39], [-2.2, 4.28, 22.84], [-1.19, 2.52, 23.34], [-3.86, 5.01, 23.69], [2.39, 6.59, 24.4], [-0.22, 3.85, 24.7], [-0.12, 1.32, 25.01], [-2.87, 4.17, 25.59], [0.76, 7.92, 26.32], [-1.18, 5.0, 26.37], [2.45, 6.91, 27.09], [-0.47, 9.37, 27.18], [-0.18, 1.45, 39.39], [3.85, 4.49, 38.04], [-0.19, 1.46, 36.4], [3.85, 4.49, 34.91], [-0.19, 1.46, 33.42], [3.93, 4.47, 31.95], [-0.19, 1.42, 30.36], [3.92, 4.37, 29.05], [1.83, 5.5, 39.39], [0.82, 3.48, 38.04], [1.83, 5.5, 36.4], [0.82, 3.48, 34.91], [1.82, 5.49, 33.39], [0.72, 3.51, 31.92], [1.9, 5.45, 30.41], [0.72, 3.57, 29.07], [0.83, 8.53, 39.39], [-0.18, 6.51, 38.04], [0.82, 8.54, 36.4], [-0.19, 6.52, 34.91], [0.85, 8.49, 33.4], [-0.18, 6.51, 31.8], [0.93, 8.51, 30.28], [-0.17, 6.5, 28.79], [-2.2, 7.52, 39.39], [-3.21, 5.5, 38.04], [-2.2, 7.53, 36.4], [-3.21, 5.5, 34.91], [-2.2, 7.53, 33.41], [-3.24, 5.5, 31.94], [-2.25, 7.58, 30.45], [-3.23, 5.72, 28.91], [-1.19, 4.48, 39.39], [-2.2, 2.46, 38.04], [-1.19, 4.49, 36.4], [-2.2, 2.47, 34.91], [-1.21, 4.53, 33.4], [-2.16, 2.47, 31.92], [-1.35, 4.57, 30.25], [-2.18, 2.35, 28.97]], "relaxed_positions_A": [[-0.03, 1.25, 6.69], [2.55, 3.94, 6.86], [-1.22, 7.59, 7.65], [1.22, 5.11, 7.8], [-2.75, 6.67, 8.5], [-0.08, 8.85, 8.77], [-0.12, 6.33, 9.29], [2.31, 4.19, 9.62], [1.2, 2.53, 10.23], [3.86, 5.08, 10.54], [-2.21, 6.81, 11.12], [0.19, 3.79, 11.53], [0.18, 1.27, 11.84], [2.89, 4.36, 12.33], [-1.18, 7.57, 12.86], [1.18, 5.04, 13.19], [-2.9, 6.89, 13.72], [-0.2, 8.84, 14.27], [-0.21, 6.31, 14.44], [2.17, 4.34, 14.96], [1.16, 2.52, 15.48], [3.87, 5.05, 15.82], [-2.18, 6.87, 16.34], [0.2, 3.78, 16.87], [0.19, 1.25, 17.04], [2.9, 4.36, 17.58], [-1.18, 7.57, 18.11], [1.18, 5.04, 18.44], [-2.9, 6.89, 18.97], [-0.2, 8.84, 19.51], [-0.21, 6.31, 19.68], [2.17, 4.34, 20.21], [1.16, 2.52, 20.73], [3.87, 5.05, 21.06], [-2.18, 6.87, 21.59], [0.19, 3.8, 22.07], [0.2, 1.25, 22.34], [2.84, 4.3, 22.8], [-1.18, 7.61, 23.36], [1.17, 5.06, 23.7], [-2.79, 6.81, 24.27], [-0.14, 8.85, 24.62], [-0.16, 6.38, 25.22], [2.19, 4.23, 25.45], [1.25, 2.54, 25.99], [3.42, 5.6, 26.1], [-2.69, 6.38, 27.06], [0.03, 3.57, 27.21], [-0.03, 6.31, 6.69], [-2.49, 3.94, 6.86], [-1.22, 2.53, 7.65], [-3.82, 5.11, 7.8], [2.29, 6.67, 8.5], [-0.08, 3.79, 8.77], [-0.12, 1.27, 9.29], [-2.73, 4.19, 9.62], [1.2, 7.59, 10.23], [-1.18, 5.08, 10.54], [2.83, 6.81, 11.12], [0.19, 8.85, 11.53], [0.18, 6.33, 11.84], [-2.15, 4.36, 12.33], [-1.18, 2.51, 12.86], [-3.86, 5.04, 13.19], [2.14, 6.89, 13.72], [-0.2, 3.78, 14.27], [-0.21, 1.25, 14.44], [-2.87, 4.34, 14.96], [1.16, 7.58, 15.48], [-1.17, 5.05, 15.82], [2.86, 6.87, 16.34], [0.2, 8.84, 16.87], [0.19, 6.31, 17.04], [-2.14, 4.36, 17.58], [-1.18, 2.51, 18.11], [-3.86, 5.04, 18.44], [2.14, 6.89, 18.97], [-0.2, 3.78, 19.51], [-0.21, 1.25, 19.68], [-2.87, 4.34, 20.21], [1.16, 7.58, 20.73], [-1.17, 5.05, 21.06], [2.86, 6.87, 21.59], [0.19, 8.85, 22.07], [0.19, 6.33, 22.36], [-2.18, 4.3, 22.81], [-1.15, 2.53, 23.36], [-3.82, 5.03, 23.73], [2.41, 6.61, 24.37], [-0.21, 3.86, 24.67], [-0.11, 1.32, 25.03], [-2.87, 4.24, 25.56], [0.75, 7.95, 26.33], [-1.16, 5.04, 26.41], [2.46, 7.02, 27.05], [-0.51, 9.36, 27.15], [-0.19, 1.45, 39.32], [3.84, 4.49, 37.97], [-0.19, 1.46, 36.33], [3.84, 4.49, 34.84], [-0.21, 1.48, 33.35], [3.95, 4.47, 31.87], [-0.19, 1.41, 30.29], [3.89, 4.38, 29.06], [1.83, 5.5, 39.32], [0.82, 3.48, 37.97], [1.82, 5.51, 36.33], [0.82, 3.48, 34.84], [1.82, 5.48, 33.33], [0.69, 3.51, 31.82], [1.89, 5.45, 30.36], [0.72, 3.52, 29.11], [0.82, 8.53, 39.32], [-0.19, 6.51, 37.97], [0.81, 8.54, 36.33], [-0.19, 6.52, 34.84], [0.86, 8.47, 33.34], [-0.15, 6.51, 31.69], [0.92, 8.54, 30.22], [-0.14, 6.52, 28.81], [-2.2, 7.52, 39.32], [-3.21, 5.5, 37.97], [-2.21, 7.53, 36.33], [-3.22, 5.51, 34.84], [-2.2, 7.55, 33.36], [-3.27, 5.5, 31.87], [-2.24, 7.56, 30.46], [-3.24, 5.71, 28.9], [-1.2, 4.49, 39.32], [-2.21, 2.47, 37.97], [-1.2, 4.49, 36.33], [-2.21, 2.47, 34.84], [-1.23, 4.55, 33.33], [-2.17, 2.48, 31.8], [-1.34, 4.6, 30.19], [-2.17, 2.38, 28.98]], "largest_force_eV_per_A": 0.076}, "notes_on_the_results": {"warnings": ["HfZrO₄'s bare levels, and so the dipole, are those of its partly filled plane, and may be far from a real surface's. So may the line-up, where the crystals hardly bond.", "Alone, the slab of AuZn has rearranged, moving an atom of Au by 1.6 Å. Its bare levels are that slab's, and the work is measured against it."]}, "run_times": ["structure search with the learned potential PET-MAD and D3 (136 atoms): 337 s on 16 vCPUs (AMD EPYC).", "r²SCAN+rVV10 potentials and edges of a bulk crystal in our DFT code (12 atoms): 9 s on 16 vCPUs (AMD EPYC).", "HSE06 band edges of a bulk crystal in our DFT code (12 atoms): 15 s on 16 vCPUs (Intel Xeon).", "r²SCAN+rVV10 relaxation of a slab in our DFT code, 7 runs (40 to 136 atoms): 46 to 1,157 s each on 16 vCPUs (AMD EPYC, Intel Xeon).", "r²SCAN+rVV10 single point of a slab in our DFT code, 3 runs (136 atoms): 382 to 433 s each on 60 vCPUs (AMD EPYC, Intel Xeon).", "r²SCAN+rVV10 single point of a slab in our DFT code, 4 runs (40 to 96 atoms): 54 to 186 s each on 16 vCPUs (AMD EPYC)."]}